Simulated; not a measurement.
{"property": "segregation of a dopant, solute or vacancy to a planar fault", "host": "Ta", "host_structure": "bcc", "fault": "top of the slip by 1/2[1 -1 1] on (1 1 0)", "guest": "Ru on a site of Ta", "series": ["Guests on sites of Ta at the top of the slip by 1/2[1 -1 1] on (1 1 0) in bcc Ta"], "definition": "A segregation energy is that of the cell with the guest at a site, less that with it at the reference, 10.6 Å from the fault's middle. A negative one means that the fault binds the guest. The crystal has slipped by 0.50 of the vector, where its energy is highest, so a negative one lowers the barrier to slip.", "method": "r²SCAN, with plane waves and PAW, in a fixed periodic cell of 108 sites, in which the faults lie 21 Å apart and the guest 9.3 Å from its images. The learned potential PET-MAD, which knows no charge, relaxed 15 starts, with the guest or its neighbours pushed off each site. r²SCAN relaxed every atom, from each ideal site, keeping each start's symmetry, with each atomic plane's centre held sideways. The plane waves faded out smoothly about a cutoff of 450 eV, with Gaussian smearing of 0.2 eV, and energies are taken to zero width. It was relaxed on 4×3×1 k-points, and its energy is on 7×6×2 (generalised). The DFT code's search for lower electronic states ran on each final structure, on the coarser mesh, and included magnetic ones. PBEsol and RPBE repeated the main sites as single points on r²SCAN's structures, at 360 and 360 eV. The structures were scaled by 0.993 for PBEsol and 1.010 for RPBE, which brings the pure host to that functional's own volume. There is no spin–orbit coupling, and no vibration or temperature. Neighbours are listed out to 3.49 Å, or to 1.22 times the nearest one's distance if that is more.", "known_errors": "These segregation energies haven't been checked against measurements. Wider or longer cells, or denser k-meshes, moved the energies of ten substitutional solutes in nonmagnetic elemental metals by 0.005 eV (5%) on average, and at most by 0.02. Larger cells weren't tried in compounds. A search with three times the starts and no symmetry changed one of 13 cases drawn at random, none of them an interstitial, by over 0.01 eV. That was Ni in TiN, by 0.06, which can leave its site in several directions. A metal's expansion is an estimate, corrected by the finer mesh's stress and a guessed stiffness, and can differ by 0.05 Å from its relaxed structure's.", "segregation_energy_on_the_site_nearest_the_fault's_middle_eV": {"r2SCAN": 0.262, "PBEsol": 0.274, "RPBE": 0.232}, "agreement": "The methods agree on the sign. They span 0.042, or 16% of their mean size.", "lowest_site_near_the_fault": {"height_ang": -5.91, "segregation_energy_eV": {"r2SCAN": 0.017, "PBEsol": 0.016, "RPBE": 0.015}}, "sites": [{"height_ang": -1.24, "segregation_energy_eV": {"r2SCAN": 0.262, "PBEsol": 0.274, "RPBE": 0.232}, "r2SCAN": {"without_the_guest": {"neighbours_ang": "6 Ta at 2.863, 2 Ta at 2.870, 2 Ta at 3.305, 2 Ta at 3.312", "bader_charge_e": -0.02}, "neighbours_ang": "1 Ta at 2.679, 1 Ta at 2.686, 2 Ta at 2.739, 1 Ta at 2.844, 1 Ta at 2.849, 1 Ta at 2.874, 1 Ta at 2.879, 2 Ta at 3.275, 1 Ta at 3.344, 1 Ta at 3.352", "move_off_the_site_ang": 0.12, "bader_charge_e": -1.46, "segregation_on_the_coarser_mesh_eV": 0.279}}, {"height_ang": -3.59, "segregation_energy_eV": {"r2SCAN": 0.161, "PBEsol": 0.155, "RPBE": 0.138}, "r2SCAN": {"without_the_guest": {"neighbours_ang": "2 Ta at 2.848, 4 Ta at 2.862, 2 Ta at 2.870, 2 Ta at 3.292, 2 Ta at 3.305, 2 Ta at 3.312", "bader_charge_e": 0.02}, "neighbours_ang": "2 Ta at 2.768, 1 Ta at 2.798, 1 Ta at 2.803, 2 Ta at 2.814, 2 Ta at 2.822, 2 Ta at 3.308, 2 Ta at 3.337, 2 Ta at 3.351", "move_off_the_site_ang": 0.02, "bader_charge_e": -1.42, "segregation_on_the_coarser_mesh_eV": 0.167}}, {"height_ang": -5.91, "segregation_energy_eV": {"r2SCAN": 0.017, "PBEsol": 0.016, "RPBE": 0.015}, "r2SCAN": {"without_the_guest": {"neighbours_ang": "2 Ta at 2.848, 4 Ta at 2.862, 2 Ta at 2.867, 2 Ta at 3.292, 4 Ta at 3.307", "bader_charge_e": 0.01}, "neighbours_ang": "2 Ta at 2.784, 3 Ta at 2.800, 3 Ta at 2.806, 2 Ta at 3.321, 2 Ta at 3.333, 2 Ta at 3.339", "move_off_the_site_ang": 0.0, "bader_charge_e": -1.45, "segregation_on_the_coarser_mesh_eV": 0.024}}, {"height_ang": -8.25, "segregation_energy_eV": {"r2SCAN": 0.002}, "r2SCAN": {"without_the_guest": {"neighbours_ang": "6 Ta at 2.862, 2 Ta at 2.867, 6 Ta at 3.306", "bader_charge_e": 0.0}, "neighbours_ang": "4 Ta at 2.797, 4 Ta at 2.800, 3 Ta at 3.335, 3 Ta at 3.340", "move_off_the_site_ang": 0.0, "bader_charge_e": -1.45, "segregation_on_the_coarser_mesh_eV": 0.014}}, {"height_ang": -10.59, "role": "the reference", "stands_at_eV": 0.0, "r2SCAN": {"without_the_guest": {"neighbours_ang": "8 Ta at 2.862, 6 Ta at 3.305", "bader_charge_e": 0.0}, "neighbours_ang": "8 Ta at 2.798, 4 Ta at 3.336, 2 Ta at 3.341", "move_off_the_site_ang": 0.0, "bader_charge_e": -1.45}}], "change_in_the_fault's_energy_for_each_percent_of_those_sites_mJ_per_m2": {"about": "It's an estimate for dilute guests spread at random, with no segregation. One part sums the energies on the 6 atomic planes of Ta nearest the fault, and is uncertain by about 0.6, from the reference alone. The other is from the fault's own stress, as each per cent changes the lattice by −0.102%, taken as alike along all axes.", "r2SCAN": 17.1, "its_parts": {"from_the_sites": 18.3, "from_the_lattice": -1.2}}, "relaxation_volume_at_the_reference_from_the_cell's_pressure_r2SCAN_ang3": -5.5, "clean_fault_r2SCAN": {"energy_mJ_per_m2": 765, "expansion_along_the_normal_ang": 0.14, "volume_for_each_site_ang3": 18.17}, "perfect_crystal_r2SCAN": {"space_group": "Im-3m (229)", "unstrained_cell_to_which_the_indices_refer": {"a_ang": 3.305, "b_ang": 3.305, "c_ang": 3.305, "alpha": 90.0, "beta": 90.0, "gamma": 90.0}, "bulk_modulus_at_fixed_shape_and_sites_GPa": 200}, "structures_r2SCAN": {"about": "The atoms are those nearest the guest, in Å from it, with z along the fault's normal.", "cell_ang": [[7.633, -5.397, 0.0], [1.908, 10.794, 0.0], [-1.431, 0.0, 21.175]], "at_a_height_of_-1.24_ang": ["Ru 0.000 0.000 0.000", "Ta -0.922 2.512 0.121", "Ta 0.915 -2.522 0.120", "Ta 0.945 1.323 -2.202", "Ta -0.950 -1.331 -2.199", "Ta 2.843 0.020 0.075", "Ta -2.848 -0.029 0.073", "Ta -1.386 -0.015 2.517", "Ta 1.386 0.004 2.524", "Ta -1.932 1.356 -2.269", "Ta 1.930 -1.365 -2.268", "Ta 1.929 2.728 0.135", "Ta -1.933 -2.735 0.138", "Ta 0.478 2.743 2.612", "Ta -0.483 -2.761 2.614", "Ta 2.371 -2.717 2.574", "Ta -2.379 2.716 2.575", "Ta 0.000 -0.005 -4.549", "Ta 0.001 4.024 -2.211", "Ta -0.006 -4.030 -2.209", "Ta 3.815 1.347 -2.217", "Ta -3.820 -1.356 -2.216", "Ta -3.819 2.693 0.114", "Ta -4.252 -0.002 2.583", "Ta 3.336 2.687 2.608", "Ta -3.343 -2.693 2.607", "Ta -0.483 1.342 4.917", "Ta 0.480 -1.352 4.919"], "at_the_reference": ["Ru 0.000 0.000 0.000", "Ta 0.934 1.322 2.281", "Ta 0.934 1.322 -2.281", "Ta -0.934 -1.322 2.281", "Ta -0.934 -1.322 -2.281", "Ta 2.798 -0.006 -0.001", "Ta -2.798 0.006 0.001", "Ta -0.937 2.639 0.000", "Ta 0.937 -2.639 0.000", "Ta -1.926 1.363 2.358", "Ta -1.927 1.363 -2.357", "Ta 1.927 -1.363 2.357", "Ta 1.926 -1.363 -2.358", "Ta 1.930 2.727 0.000", "Ta -1.930 -2.727 0.000", "Ta 0.000 0.000 -4.656", "Ta 0.000 0.000 4.656", "Ta 3.805 1.344 2.322", "Ta -3.805 -1.344 -2.322", "Ta -0.002 4.036 2.322", "Ta -0.002 4.036 -2.322", "Ta 3.806 1.344 -2.323", "Ta -3.806 -1.344 2.323", "Ta 0.002 -4.036 2.322", "Ta 0.002 -4.036 -2.322", "Ta 3.816 -2.699 0.000"]}, "run_times": ["r²SCAN relaxation of the perfect crystal, in the DFT code (1 atoms): 18 s on 8 vCPUs (AMD EPYC).", "r²SCAN single points of the perfect crystal, in the DFT code (9 atoms): 131 s on 8 vCPUs (AMD EPYC).", "r²SCAN relaxations and single points along a slip, in the DFT code (9 atoms): 742 s on 16 vCPUs (AMD EPYC).", "a search of a guest's sites and forms on the learned potential PET-MAD (108 atoms): 40 s on 16 vCPUs (AMD EPYC).", "r²SCAN runs of the wide cell without a guest, in the DFT code, 2 runs (108 atoms): 974 to 1,069 s each on 16 vCPUs (AMD EPYC, AMD EPYC 9755).", "r²SCAN relaxation and single point of a guest at one site, in the DFT code (108 atoms): 2,076 s on 32 vCPUs (Intel Xeon).", "r²SCAN relaxation and single point of a guest at one site, in the DFT code, 3 runs (108 atoms): 83 to 87 s each on one H100.", "r²SCAN relaxation and single point of a guest at one site, in the DFT code (108 atoms): 3,700 s on 16 vCPUs (Intel Xeon).", "PBEsol search for the perfect crystal's volume, in the DFT code (1 atoms): 7 s on 8 vCPUs (AMD EPYC).", "PBEsol single points on r²SCAN's structures, in the DFT code, 4 runs (108 atoms): 1,422 to 2,497 s each on 16 vCPUs (AMD EPYC 9755, Intel Xeon).", "RPBE search for the perfect crystal's volume, in the DFT code (1 atoms): 6 s on 8 vCPUs (AMD EPYC).", "RPBE single points on r²SCAN's structures, in the DFT code, 4 runs (108 atoms): 1,585 to 1,943 s each on 16 vCPUs (AMD EPYC 9755, Intel Xeon 6975P-C)."]}